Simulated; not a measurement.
{"series": "Adsorption of SiMe3(NHSiMe3) on monoclinic ZrO₂(-111)", "what_changes": "how the surface is ended", "about": "These values are gathered from the members' own records, and the series may have further members that aren't given here. A pair of members is compared in the methods that have both. The methods disagree on it if two put it in opposite orders, each by more than any stated margin, and it's otherwise too close to tell if one is within that margin. Signs are counted likewise. A percentage is null where the mean size is within the margin. Agreement between methods doesn't show that they're right.", "quantities": [{"quantity": "adsorption energy, in eV", "methods_and_checks": ["Plane-wave PAW DFT, with one adsorbate in a periodic slab's cell. A learned potential proposed the poses, r²SCAN+rVV10 relaxed the best, and the other functionals took its lowest structure, which they relaxed again on metals and left as it was elsewhere, so another form may be lower in them. Each value is for the lowest structure found in which the adsorbate stays whole, counted from the clean slab and the free adsorbate, and is negative for binding. A member that reacted in every start, or in effect in its lowest structure, is missing. Reactions weren't searched for and no barrier was calculated, so a member with no remark on a lower product may be only metastable too. Members can also differ in their cell, as each one's coverage shows, and unlike surfaces in their slab's thickness and in how fully they're ended."], "members": [{"member": "bare monoclinic ZrO₂(-111)", "note": "0.8 per nm²; N bonded to the surface's Zr at 2.63 Å, hydrogen-bonded; the search also met a lower product of a reaction, at -2.11 eV in r²SCAN+rVV10; its class is unchecked against measurements", "r²SCAN+rVV10": -1.38, "rev-vdW-DF2": -1.1, "RPBE-D3": -1.19, "HSE06-D3": -1.66, "ωB97M-V": -1.54}, {"member": "fluorinated monoclinic ZrO₂(-111), with 18.0 F per nm²", "note": "0.8 per nm²; N bonded to the surface's Zr at 2.31 Å, with 3 Zr–O and 2 Zr–F bonds of the slab opened; counted from a metastable form of the clean slab; its class is unchecked against measurements", "r²SCAN+rVV10": -0.85, "rev-vdW-DF2": -0.75, "RPBE-D3": -1.04, "HSE06-D3": -0.97, "ωB97M-V": -0.93}, {"member": "hydroxylated monoclinic ZrO₂(-111), with 4.5 bridging OH per nm²", "note": "0.8 per nm²; N bonded to the surface's Zr at 2.55 Å, hydrogen-bonded, with 1 Zr–O bond of the slab opened; its class is unchecked against measurements", "r²SCAN+rVV10": -1.14, "rev-vdW-DF2": -0.9, "RPBE-D3": -1.08, "HSE06-D3": -1.42, "ωB97M-V": -1.25}], "agreement": {"margin": 0.05, "all methods": {"on_each_member's_sign": {"agree": 3, "disagree": 0}, "on_each_pair's_order": {"agree": 2, "disagree": 0, "too_close_to_tell": 1}}, "rev-vdW-DF2 against r²SCAN+rVV10": {"on_each_member's_sign": {"agree": 3, "disagree": 0}, "on_each_pair's_order": {"agree": 3, "disagree": 0}, "mean_difference": 0.207, "mean_absolute_difference_as_percent_of_the_mean_size": 18.4, "mean_absolute_difference_in_changes_between_members_as_percent_of_their_mean_size": 34.0}, "RPBE-D3 against r²SCAN+rVV10": {"on_each_member's_sign": {"agree": 3, "disagree": 0}, "on_each_pair's_order": {"agree": 2, "disagree": 0, "too_close_to_tell": 1}, "mean_difference": 0.02, "mean_absolute_difference_as_percent_of_the_mean_size": 13.1, "mean_absolute_difference_in_changes_between_members_as_percent_of_their_mean_size": 71.7}, "HSE06-D3 against r²SCAN+rVV10": {"on_each_member's_sign": {"agree": 3, "disagree": 0}, "on_each_pair's_order": {"agree": 3, "disagree": 0}, "mean_difference": -0.227, "mean_absolute_difference_as_percent_of_the_mean_size": 20.2, "mean_absolute_difference_in_changes_between_members_as_percent_of_their_mean_size": 30.2}, "ωB97M-V against r²SCAN+rVV10": {"on_each_member's_sign": {"agree": 3, "disagree": 0}, "on_each_pair's_order": {"agree": 3, "disagree": 0}, "mean_difference": -0.117, "mean_absolute_difference_as_percent_of_the_mean_size": 10.4, "mean_absolute_difference_in_changes_between_members_as_percent_of_their_mean_size": 15.1}}}]}